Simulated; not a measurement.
{"formula": "La2Au6Ga3", "space_group": "R-3c", "property": "plasma frequency and Fermi velocity", "method": {"name": "r²SCAN", "program": "The DFT code and BoltzTraP2 26.3.1", "known_error": "In our tests on 28 metals, its plasma frequencies missed the measured ones by 13% in the median and were mostly too high, most of all in the magnets Fe and FeSn, at 1.7 and 2.6 times the measured."}, "notes": ["BoltzTraP2 interpolated the bands from 3009 irreducible k-points. The sums over the Fermi surface are at 300 K, without spin–orbit coupling. The plasma frequency is Drude's, unscreened. All electrons are taken to have one mean free path λ, which isn't calculated. Correlations that make electrons heavier are left out."], "structure": {"cell": {"a": 8.459, "c": 21.689}, "sites": [["La", "12c", 0, 0, 0.0917], ["Au", "36f", 0.0084, 0.3612, 0.3491], ["Ga", "18e", 0.1881, 0, 0.25]], "relaxed_in": "r²SCAN", "starting_structure": "a guess, made by putting other elements into another crystal's structure, and relaxing or resizing it with learned potentials"}, "values": {"plasma_frequency_eV": 2.54, "rms_fermi_velocity_1e5_m_per_s": 3.1, "resistivity_times_mean_free_path_1e-16_ohm_m2": 26.0, "lowest_plasma_frequency_eV": 2.38, "highest_plasma_frequency_eV": 2.82, "resistivity_times_mean_free_path_along_best_axis_1e-16_ohm_m2": 22.5, "resistivity_times_mean_free_path_along_worst_axis_1e-16_ohm_m2": 28.2}, "ground_state": {"method": "r²SCAN", "program": "dft", "energy_above_hull_meV_per_atom": 6, "magnetic_order": "none"}, "notes_on_the_results": {"notes": ["The plasma frequency is 2.38 eV in the ab plane and 2.82 along c, with a root mean square of 2.54. On their own k-mesh, these sums have 0.52 states per eV and atom at the Fermi level.", "The resistivity times λ is 28.2 × 10⁻¹⁶ Ω m² in the ab plane and 22.5 along c, with a harmonic mean of 26.0."]}, "run_times": {"this_property": ["r²SCAN single point with band energies, 15 runs (22 atoms, 5×5×5 k-mesh): from 14 s (bands at 32 k-points) to 4.1 min (bands at 752 k-points) on 16 vCPUs, summing to 31 min.", "BoltzTraP2, band interpolation and Boltzmann transport, 6 runs (22 atoms, 8 bands): from 2 s (32 irreducible k-points) to 65 s (3,009 irreducible k-points) on 4 vCPUs (Intel Xeon), summing to 84 s.", "Together these used 8.3 vCPU-hours."]}}